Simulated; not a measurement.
{"material": "Pm-3m KZnF₃(100) on P-42m AgIn₅Se₈(001)", "family": "junctions of semiconductors and insulators", "design": {"substrate": "AgIn5Se8", "film": "KZnF3", "fit": 1}, "method": "One abrupt interface between two stoichiometric slabs in vacuum, at 0 K, with the film strained to the substrate. Indices are on the axes of each space group's standard setting. Each crystal was relaxed beforehand in r²SCAN+rVV10 in VASP. The learned potential PET-MAD ranked its faces and endings, and with D3 chose the arrangement, and but for magnetic metals and some other magnets set the film's thinning and inner displacements and each slab's far face, which DFT holds as they are. r²SCAN+rVV10 in our DFT code (PAW, 480 eV, dipole correction) relaxed up to 6 Å on each side of the interface, and the same atoms of each slab alone, for up to three pairs of endings. The values are those of the pair with the highest work of separation less the cost of its two cuts, which is the potential's less what the bare slabs gain in DFT. Band edges are those of the unstrained bulk crystals in HSE06, plus any spin–orbit shift from r²SCAN in VASP, lined up by the atoms' potentials in each slab's middle, and followed to the interface along any field there.", "check_against_measurements": {"summary": "The valence offsets were compared with published measurements on 103 pairs, whatever face was measured, and the conduction offsets on 40, many of them derived from measured gaps. They were 0.91 and 0.93 eV off (root mean square). Half of the valence offsets were within 0.38 eV, but 19 missed by over 1 eV, and the worst by 3.9 eV. Sorted afterwards, those with a face that is said to be made neutral by a partly filled plane, or with a warning of a field, did no better than predicting no change, and those with a gap of over 6 eV were about 1.2 eV off. The work and the dipole are unchecked. About a fifth of the library was added after this comparison: most of its magnets, ordered alloys and semimetals, every crystal of over 24 atoms, and those with Pr, Nd or a noble gas.", "properties": {"valence offset": {"bar": "missed, with a mean error in a change of 0.92 eV, against a bar of 0.35 and 1.76 for predicting no change", "least_change_taken_as_resolved": "0.95 eV"}, "conduction offset": {"bar": "missed, with a mean error in a change of 0.70 eV, against a bar of 0.35 and 1.42 for predicting no change", "least_change_taken_as_resolved": "0.95 eV"}}}, "warnings": ["Nothing tests how far the two crystals would react in time, or whether this interface could be grown. Other faces, endings or oxygen contents can give very different values."], "caution": "Some of these results are doubtful; see the notes after them.", "substrate": {"formula": "AgIn5Se8", "space_group": "P-42m", "lattice_lengths_A": [5.809, 5.809, 11.733], "face": "(001)", "cells_in_the_ending": 2, "outer_planes_before_relaxing": "Ag, Se₄ at 1.4 Å, In₄ at 2.9 Å", "on_the_relaxed_bare_face": "each element's outermost atom lies at a depth of 0.0 Å for Ag, 0.1 Å for Se and 1.7 Å for In", "hse06_gap_eV": 1.18, "r2scan_rvv10_gap_without_spin_orbit_coupling_eV": 0.64, "spin_orbit_coupling_included": true, "bare_ionisation_energy_eV": 6.03, "bare_electron_affinity_eV": 4.85}, "film": {"formula": "KZnF3", "space_group": "Pm-3m", "lattice_lengths_A": [4.034, 4.034, 4.034], "face": "(100)", "cells_in_the_ending": 1, "outer_planes_before_relaxing": "ZnF₂, KF at 2.0 Å", "on_the_relaxed_bare_face": "each element's outermost atom lies at a depth of 0.0 Å for F, 0.1 Å for Zn and 2.0 Å for K", "note": "The lattice lengths are the unstrained crystal's, and the bare levels the strained film's.", "hse06_gap_eV": 6.38, "r2scan_rvv10_gap_without_spin_orbit_coupling_eV": 4.61, "spin_orbit_coupling_included": true, "bare_ionisation_energy_eV": 8.47, "bare_electron_affinity_eV": 2.09}, "fit": "4 cells of KZnF₃(100) on 2 of AgIn₅Se₈(001), with [011] along [010], in 67.5 Å² and 156 atoms; the film is strained by +1.8% and +1.8% in the plane and −1.1% along its normal", "values": {"valence_offset_eV": -1.67, "conduction_offset_eV": 3.52, "work_of_separation_J_per_m2": 0.52, "shortest_distance_across_A": 2.36, "interface_dipole_eV": 0.77, "alignment": "straddling (type I), with the lower conduction edge in AgIn₅Se₈ and the higher valence edge in AgIn₅Se₈"}, "standard_errors": {}, "definitions": {"valence_offset_eV": "The film's valence edge less the substrate's.", "conduction_offset_eV": "The film's conduction edge less the substrate's.", "work_of_separation_J_per_m2": "The energy to part the interface into two relaxed slabs, with the film still strained.", "shortest_distance_across_A": "The shortest distance between an atom of the substrate and one of the film.", "interface_dipole_eV": "How far joining raises the film's levels against the substrate's, from where a common vacuum level puts them."}, "search": ["the learned potential PET-MAD, with D3's dispersion, relaxed 32 placings of 2 pairs of endings, and has a work of separation of 0.51 J/m² for this one", "AgIn₅Se₈(001) is made neutral by a partly filled outer plane, and ends, before relaxing and in 2 cells of its face, in Ag, Se₄ at 1.4 Å, In₄ at 2.9 Å", "KZnF₃ ends, before relaxing and in one cell of its face, in ZnF₂, KF at 2.0 Å"], "other_endings": ["in the same DFT with KZnF₃ ending in KF, ZnF₂ at 2.0 Å, which ranks 0.27 J/m² behind: valence offset −1.45 eV, conduction offset +3.74 eV, dipole −0.46 eV and work of separation 0.26 J/m², with a bare ionisation energy of 7.03 eV for KZnF₃ and F–Ag nearest across (its joined cell's furthest atom, of Ag, moved 0.79 Å)"], "bonding": "shortest distance across 2.36 Å (F–Ag, the film's atom first); contacts within 1.17 times their covalent radii and 0.7 Å of both atoms' shortest: F–Ag 1.5 per nm² at 2.36 Å, Zn–Se 5.9 per nm² at 2.68–2.81 Å", "structure": {"cell_A": [[0.0, 5.809, 0.0], [-11.618, 0.0, 0.0], [0.0, 0.0, 56.0]], "symbols": "Ag Se Se Se Se In In In In Se Se Se Se In In Se Se Se Se In In In In Se Se Se Se Ag Ag Se Se Se Se In In In In Se Se Se Se In In Se Se Se Se In In In In Se Se Se Se Ag K F Zn F F K F Zn F F K F Zn F F K F Zn F F K F Zn F F K F Zn F F K F Zn F F K F Zn F F K F Zn F F K F Zn F F K F Zn F F K F Zn F F K F Zn F F K F Zn F F K F Zn F F K F Zn F F K F Zn F F K F Zn F F K F Zn F F K F Zn F F", "substrate_atoms": 56, "positions_from_the_learned_potential_A": [[-0.0, 0.0, 7.22], [-1.73, 1.73, 7.41], [-4.37, 4.37, 7.35], [-7.25, 1.46, 7.35], [-9.89, 4.08, 7.41], [-11.62, 2.91, 8.96], [-3.01, 5.8, 8.91], [-5.81, 2.91, 8.85], [-8.6, 0.02, 8.91], [-1.34, 4.53, 10.59], [-4.52, 1.35, 10.61], [-7.1, 4.46, 10.61], [-10.28, 1.29, 10.59], [-2.9, 2.9, 11.92], [-8.71, 2.9, 11.92], [-1.31, 1.31, 13.23], [-4.5, 4.5, 13.23], [-7.11, 1.31, 13.23], [-10.31, 4.5, 13.23], [-2.9, 0.0, 14.91], [0.0, 2.9, 14.91], [-8.71, 0.0, 14.91], [-5.81, 2.9, 14.91], [-1.6, 4.21, 16.42], [-4.21, 1.6, 16.42], [-7.41, 4.21, 16.42], [-10.02, 1.6, 16.42], [0.0, 0.0, 17.79], [-5.81, 0.0, 17.79], [-1.6, 1.6, 19.15], [-4.21, 4.21, 19.15], [-7.41, 1.6, 19.15], [-10.02, 4.21, 19.15], [0.0, 2.9, 20.66], [-2.9, 0.0, 20.66], [-5.81, 2.9, 20.66], [-8.71, 0.0, 20.66], [-1.31, 4.5, 22.35], [-4.5, 1.31, 22.35], [-7.11, 4.5, 22.35], [-10.31, 1.31, 22.35], [-2.9, 2.9, 23.65], [-8.71, 2.9, 23.65], [-1.32, 1.33, 24.98], [-4.49, 4.51, 24.99], [-7.16, 1.27, 25.0], [-10.33, 4.45, 24.98], [-2.87, 5.78, 26.67], [-0.03, 2.87, 26.72], [-8.81, 5.79, 26.66], [-5.82, 2.87, 26.62], [-1.34, 4.46, 28.18], [-4.03, 1.78, 28.13], [-7.51, 4.09, 28.14], [-10.1, 1.52, 28.18], [-5.77, 0.03, 28.46], [-7.32, 1.41, 48.59], [-7.32, 4.32, 48.78], [-7.32, 4.31, 46.82], [-5.87, 2.86, 46.76], [-8.77, 2.86, 46.76], [-7.32, 1.41, 44.77], [-7.32, 4.32, 44.81], [-7.32, 4.31, 42.82], [-5.87, 2.86, 42.82], [-8.77, 2.86, 42.82], [-7.32, 1.41, 40.82], [-7.32, 4.31, 40.82], [-7.32, 4.31, 38.83], [-5.87, 2.86, 38.83], [-8.77, 2.86, 38.83], [-7.32, 1.41, 36.83], [-7.32, 4.31, 36.83], [-7.32, 4.31, 34.84], [-5.87, 2.86, 34.87], [-8.77, 2.86, 34.85], [-7.33, 1.39, 32.8], [-7.27, 4.32, 32.87], [-7.38, 4.25, 30.9], [-5.86, 2.87, 30.8], [-8.77, 2.81, 30.97], [-1.51, 1.41, 48.59], [-1.52, 4.32, 48.78], [-1.51, 4.31, 46.82], [-0.06, 2.86, 46.76], [-2.97, 2.86, 46.76], [-1.51, 1.41, 44.77], [-1.51, 4.32, 44.81], [-1.51, 4.31, 42.82], [-0.06, 2.86, 42.82], [-2.96, 2.86, 42.82], [-1.51, 1.41, 40.82], [-1.51, 4.31, 40.82], [-1.51, 4.31, 38.83], [-0.06, 2.86, 38.83], [-2.96, 2.86, 38.83], [-1.51, 1.41, 36.83], [-1.51, 4.31, 36.83], [-1.51, 4.32, 34.83], [-0.06, 2.87, 34.85], [-2.97, 2.87, 34.85], [-1.48, 1.43, 32.79], [-1.52, 4.35, 32.85], [-1.5, 4.34, 30.85], [-0.06, 2.87, 30.87], [-2.96, 2.93, 30.95], [-10.23, 4.32, 48.59], [-10.23, 1.41, 48.78], [-10.23, 1.41, 46.82], [-8.77, 5.77, 46.76], [-0.06, 5.77, 46.76], [-10.23, 4.31, 44.77], [-10.23, 1.41, 44.81], [-10.23, 1.41, 42.82], [-8.77, 5.77, 42.82], [-0.06, 5.77, 42.82], [-10.23, 4.31, 40.82], [-10.23, 1.41, 40.82], [-10.23, 1.41, 38.83], [-8.77, 5.77, 38.83], [-0.06, 5.77, 38.83], [-10.23, 4.31, 36.83], [-10.23, 1.41, 36.83], [-10.23, 1.41, 34.83], [-8.77, 5.76, 34.86], [-0.06, 5.77, 34.87], [-10.24, 4.3, 32.79], [-10.22, 1.38, 32.86], [-10.25, 1.39, 30.85], [-8.76, 5.73, 30.84], [-0.06, 5.77, 30.95], [-4.42, 4.32, 48.59], [-4.42, 1.41, 48.78], [-4.42, 1.41, 46.82], [-2.96, 5.77, 46.76], [-5.87, 5.77, 46.76], [-4.42, 4.31, 44.77], [-4.42, 1.41, 44.81], [-4.42, 1.41, 42.82], [-2.96, 5.77, 42.82], [-5.87, 5.77, 42.82], [-4.42, 4.31, 40.82], [-4.42, 1.41, 40.82], [-4.42, 1.41, 38.83], [-2.96, 5.77, 38.83], [-5.87, 5.77, 38.83], [-4.42, 4.31, 36.83], [-4.42, 1.41, 36.83], [-4.42, 1.42, 34.84], [-2.97, 5.78, 34.86], [-5.87, 5.77, 34.87], [-4.41, 4.35, 32.79], [-4.45, 1.42, 32.86], [-4.36, 1.48, 30.9], [-2.99, 0.02, 30.83], [-5.87, 5.77, 30.85]], "relaxed_positions_A": [[-0.0, 0.0, 7.22], [-1.73, 1.73, 7.41], [-4.37, 4.37, 7.35], [-7.25, 1.46, 7.35], [-9.89, 4.08, 7.41], [-11.62, 2.91, 8.96], [-3.01, 5.8, 8.91], [-5.81, 2.91, 8.85], [-8.6, 0.02, 8.91], [-1.34, 4.53, 10.59], [-4.52, 1.35, 10.61], [-7.1, 4.46, 10.61], [-10.28, 1.29, 10.59], [-2.9, 2.9, 11.92], [-8.71, 2.9, 11.92], [-1.31, 1.31, 13.23], [-4.5, 4.5, 13.23], [-7.11, 1.31, 13.23], [-10.31, 4.5, 13.23], [-2.9, 0.0, 14.91], [0.0, 2.9, 14.91], [-8.71, 0.0, 14.91], [-5.81, 2.9, 14.91], [-1.6, 4.21, 16.42], [-4.21, 1.6, 16.42], [-7.41, 4.21, 16.42], [-10.02, 1.6, 16.42], [0.0, 0.0, 17.79], [-5.81, 0.0, 17.79], [-1.6, 1.6, 19.15], [-4.21, 4.21, 19.15], [-7.41, 1.6, 19.15], [-10.02, 4.21, 19.15], [0.0, 2.9, 20.66], [-2.9, 0.0, 20.66], [-5.81, 2.9, 20.66], [-8.71, 0.0, 20.66], [-1.31, 4.5, 22.35], [-4.5, 1.31, 22.35], [-7.11, 4.5, 22.35], [-10.31, 1.31, 22.35], [-2.9, 2.9, 23.65], [-8.71, 2.9, 23.65], [-1.32, 1.33, 24.98], [-4.49, 4.51, 24.99], [-7.15, 1.27, 24.98], [-10.34, 4.44, 24.97], [-2.87, 5.77, 26.68], [-0.04, 2.87, 26.73], [-8.82, 5.8, 26.66], [-5.82, 2.87, 26.62], [-1.27, 4.55, 28.18], [-4.01, 1.82, 28.12], [-7.5, 4.12, 28.13], [-10.05, 1.57, 28.18], [-5.75, 0.06, 28.5], [-7.32, 1.41, 48.56], [-7.32, 4.32, 48.76], [-7.32, 4.31, 46.79], [-5.87, 2.86, 46.74], [-8.77, 2.86, 46.74], [-7.32, 1.41, 44.74], [-7.32, 4.32, 44.78], [-7.32, 4.31, 42.79], [-5.87, 2.86, 42.79], [-8.77, 2.86, 42.79], [-7.32, 1.41, 40.8], [-7.32, 4.31, 40.8], [-7.32, 4.31, 38.8], [-5.87, 2.86, 38.8], [-8.77, 2.86, 38.8], [-7.32, 1.41, 36.81], [-7.32, 4.31, 36.81], [-7.32, 4.31, 34.83], [-5.87, 2.86, 34.82], [-8.77, 2.86, 34.8], [-7.33, 1.38, 32.81], [-7.28, 4.31, 32.84], [-7.37, 4.25, 30.89], [-5.86, 2.85, 30.75], [-8.77, 2.81, 30.93], [-1.51, 1.41, 48.56], [-1.51, 4.32, 48.76], [-1.51, 4.31, 46.79], [-0.06, 2.86, 46.74], [-2.96, 2.86, 46.74], [-1.51, 1.41, 44.74], [-1.51, 4.32, 44.78], [-1.51, 4.31, 42.79], [-0.06, 2.86, 42.79], [-2.96, 2.86, 42.79], [-1.51, 1.41, 40.8], [-1.51, 4.31, 40.8], [-1.51, 4.31, 38.8], [-0.06, 2.86, 38.8], [-2.96, 2.86, 38.8], [-1.51, 1.41, 36.81], [-1.51, 4.31, 36.81], [-1.51, 4.32, 34.82], [-0.06, 2.86, 34.8], [-2.97, 2.87, 34.81], [-1.49, 1.42, 32.79], [-1.52, 4.34, 32.82], [-1.5, 4.33, 30.84], [-0.06, 2.86, 30.82], [-2.96, 2.92, 30.92], [-10.22, 4.32, 48.56], [-10.23, 1.41, 48.76], [-10.23, 1.41, 46.79], [-8.77, 5.77, 46.74], [-0.06, 5.77, 46.74], [-10.23, 4.31, 44.74], [-10.23, 1.41, 44.78], [-10.23, 1.41, 42.79], [-8.77, 5.77, 42.79], [-0.06, 5.77, 42.79], [-10.23, 4.31, 40.8], [-10.23, 1.41, 40.8], [-10.23, 1.41, 38.8], [-8.77, 5.77, 38.8], [-0.06, 5.77, 38.8], [-10.23, 4.31, 36.81], [-10.23, 1.41, 36.81], [-10.23, 1.4, 34.82], [-8.77, 5.76, 34.81], [-0.06, 5.77, 34.82], [-10.25, 4.3, 32.79], [-10.22, 1.38, 32.83], [-10.25, 1.38, 30.84], [-8.75, 5.72, 30.79], [-0.06, 5.77, 30.91], [-4.42, 4.32, 48.56], [-4.42, 1.41, 48.76], [-4.42, 1.41, 46.79], [-2.96, 5.77, 46.74], [-5.87, 5.77, 46.74], [-4.42, 4.31, 44.74], [-4.42, 1.41, 44.78], [-4.42, 1.41, 42.79], [-2.96, 5.77, 42.79], [-5.87, 5.77, 42.79], [-4.42, 4.31, 40.8], [-4.42, 1.41, 40.8], [-4.42, 1.41, 38.8], [-2.96, 5.77, 38.8], [-5.87, 5.77, 38.8], [-4.42, 4.31, 36.81], [-4.42, 1.41, 36.81], [-4.42, 1.42, 34.83], [-2.97, 5.78, 34.81], [-5.87, 5.77, 34.82], [-4.41, 4.34, 32.81], [-4.45, 1.42, 32.84], [-4.36, 1.48, 30.89], [-2.99, 0.0, 30.78], [-5.87, 5.76, 30.85]], "largest_force_eV_per_A": 0.065}, "notes_on_the_results": {"warnings": ["AgIn₅Se₈'s bare levels, and so the dipole, are those of its partly filled plane, and may be far from a real surface's. So may the line-up, where the crystals hardly bond."]}, "run_times": ["structure search with the learned potential PET-MAD and D3 (156 atoms): 455 s on 16 vCPUs (AMD EPYC).", "r²SCAN+rVV10 potentials and edges of a bulk crystal in our DFT code, 2 runs (5 to 14 atoms): 6 to 7 s each on 16 vCPUs (AMD EPYC).", "HSE06 band edges of a bulk crystal in our DFT code, 2 runs (5 to 14 atoms): 7 to 17 s each on 16 vCPUs (AMD EPYC).", "r²SCAN+rVV10 relaxation of a slab in our DFT code, 5 runs (56 to 156 atoms): 39 to 1,214 s each on 16 vCPUs (AMD EPYC, Intel Xeon).", "r²SCAN+rVV10 single point of a slab in our DFT code, 5 runs (56 to 156 atoms): 37 to 220 s each on 16 vCPUs (AMD EPYC, Intel Xeon)."]}